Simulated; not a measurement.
{"property": "binding of a point defect to a dislocation", "host": "Ta", "host_structure": "bcc", "dislocation": "1/2⟨111⟩ 71° mixed dislocation", "burgers_vector": "1/2⟨111⟩, 2.84 Å long", "line": "⟨111⟩", "glide_plane": "{110}", "defect": "Ar in place of Ta", "series": ["Substitutes for Ta, and its vacancy, at the 1/2⟨111⟩ 71° mixed dislocation in Ta, by defect", "Ar in place of Ta at the dislocations of Ta, by dislocation", "Substitutional Ar at the 1/2⟨111⟩ 71° mixed dislocation in bcc elements, by host"], "definition": "The defect's energy in the perfect crystal less that at its best place found at the core, each over the same cell without it, so that a positive value means attraction. The defect is defined by the atoms added and removed, and may take any shape.", "cell": "A periodic cell of 414 atoms, 8.5 Å long along the line, has two straight dislocations of opposite sign. Each lies 19 Å from the nearest other, and the cell was strained to cancel its mean normal stresses across the line, which leaves shear stresses of up to 0.2 GPa. One dislocation takes the defect.", "method": "Plane-wave PAW DFT in our DFT code, at 0 K, with no vibrations or spin–orbit coupling. Every run has a cutoff of 330 eV (the middle of its fade, and below the program's default for many elements), with our DFT code's larger frozen core for Ta, and Gaussian smearing of 0.25 eV. PBEsol relaxed the structures, at its own lattice. The values in r²SCAN and RPBE are single points on those, scaled to each one's own volume. Each supercell's energy follows our DFT code's search for lower electronic states, magnetic ones included. The reference is a perfect supercell of 216 atoms with the same length along the line. Forces are under 0.02 eV/Å, with the atoms over 11 Å across the line from the defect held, on a 1×1×2 k-mesh that is shifted by a quarter step. Half-shifted meshes of 2×2×7 and 3×3×7 in the two cells, run from the same moments with no new search, change PBEsol's binding by -0.06 eV, which is added to each method's value. They also decide between places within 0.08 eV.", "search": "At the core the learned potential PET-MAD made 33 relaxations, from unlike sites and from random leaps. DFT relaxed 5 structures: the lowest of those and some sites picked for their strain or bonding. The perfect crystal was searched likewise, with 1 in DFT.", "known_errors": "This kind of calculation narrowly missed its check against measurements. r²SCAN gave 9 of 13 bindings within a factor of 1.5 (median error 18%), while H in Al, N in Fe, O in Ta and Ag in Al were 36 to 70% too weak. Differences between like cases had 13 of 16 signs right, but a median error of 53%, where 50% was allowed. That covers only the hosts Al, Fe, Ni, Cu, Ag, Ta and W. In a test with embedded-atom potentials, this cell bound a vacancy 14% more strongly in W and 15% more strongly in Fe than a cell over twice as wide. In 5 DFT repeats, a line at least half as long again changed the binding by 0.015 eV (3%) on average. In 11 random cases, a search twice as wide and from another seed changed none by over 0.03 eV (3%). On nine bindings in Al, Cu, Mo and W, eight of them in smaller cells, r²SCAN in VASP differed by 0.012 eV (2%) on average, and by at most 0.035 eV (9%). On 27 in Al, Nb and Ta it differed by 0.029 eV (4%) on average, and most for Fe, whose moments differed too: by 0.12 eV (14%) in Ta, and by 0.23 eV in Nb, where our DFT code found no binding. In 58 tests of r²SCAN, PBEsol and RPBE on small cells, these settings gave forces within 0.5% of those at 600 eV with the default cores.", "binding_energy_eV": {"PBEsol": 1.05, "r²SCAN": 1.06, "RPBE": 0.93}, "agreement": "All find attraction. They span 0.13 eV, or 13% of their mean size.", "by_place": {"about": "PBEsol's binding at each unlike place that it relaxed, on the relaxations' mesh, plus the finer meshes' change of the best place's binding. So the other rows can be 0.1 eV off.", "columns": ["x from the core's middle (Å)", "y", "the clean site's volume (% over the crystal's)", "nearest atoms", "binding (eV)"], "rows": [[1.0, 0.0, -4.3, "6 Ta at 2.51–2.84 Å", 1.05], [-1.0, 0.0, -4.4, "6 Ta at 2.51–2.82 Å", 1.04], [-1.3, 2.1, 9.8, "8 Ta at 2.67–3.29 Å", 0.96], [-2.1, -12.4, -0.2, "8 Ta at 2.60–3.21 Å", -0.01, "between the dislocations"]]}, "structures_in_PBEsol": {"about": "Of the main states. Atoms are given in Å from the guest, with z along the line, and at the core y normal to {110}. The crystal's nearest neighbours are 2.84 Å apart. A Löwdin charge depends on its basis, and suits only a comparison of the two places.", "clean_core": {"atoms_unlike_the_crystal's_by_common_neighbour_analysis_in_2.84_ang_of_line": {"other": 4}}, "at_the_core": {"ang_from_the_core's_middle": 1.0, "side": "the extra half-plane's (compressed)", "clean_site's_Voronoi_volume_percent_over_the_crystal's": -4.3, "nearest_atoms": "6 Ta at 2.51–2.84 Å", "ang_off_its_site": 0.67, "host_atoms_that_moved_over_0.3_bonds": 0, "Lowdin_charge_e": 0.58, "moment_added_to_the_cell_muB": 0.0, "atoms": ["Ar 0.00 0.00 0.00", "Ta 0.67 2.02 1.33", "Ta -2.11 -0.63 -1.33", "Ta 2.52 -0.42 0.47", "Ta 0.55 1.94 -1.70", "Ta 0.11 -0.60 2.60", "Ta -2.30 -0.65 1.54", "Ta 0.18 -0.63 -3.08", "Ta -0.99 -3.03 0.59", "Ta -2.72 1.90 -0.01", "Ta 1.49 -2.83 -1.34", "Ta 2.64 -0.35 -2.36", "Ta 1.53 -2.91 1.53", "Ta -1.04 -3.06 -2.27", "Ta 3.43 2.02 -0.62", "Ta -2.51 1.86 -2.81", "Ta -2.50 1.87 2.84", "Ta 2.57 -0.37 3.33"]}, "in_the_perfect_crystal": {"nearest_atoms": "9 Ta at 2.61–3.25 Å", "ang_off_its_site": 0.64, "host_atoms_that_moved_over_0.3_bonds": 0, "Lowdin_charge_e": 0.53, "moment_added_to_the_cell_muB": 0.0, "atoms": ["Ar 0.00 0.00 0.00", "Ta -1.68 1.92 0.58", "Ta 1.12 1.92 -1.39", "Ta -0.28 -0.50 2.56", "Ta 2.51 -0.50 0.58", "Ta 1.13 1.93 1.58", "Ta -0.27 -0.48 -3.16", "Ta 1.07 -2.77 -1.31", "Ta -1.60 -2.77 0.57", "Ta -2.94 -0.46 -1.32", "Ta -1.63 1.91 -2.32", "Ta -3.01 -0.47 1.57", "Ta 1.11 -2.84 1.57", "Ta 2.49 -0.47 -2.32", "Ta -1.63 -2.83 -2.29", "Ta -1.60 1.85 3.40", "Ta 2.42 -0.47 3.40", "Ta -0.26 4.18 -0.38", "Ta 3.77 1.86 -0.38"]}}, "run_times": ["PBEsol relaxation of the host alone in the dipole's cell, with a search for lower electronic states, in our DFT code (414 atoms): 94 s on one H200.", "a search of a defect's sites and shapes, with the learned potential PET-MAD, 2 runs (216 to 414 atoms): 89 to 129 s each on 16 vCPUs (AMD EPYC, Intel Xeon).", "PBEsol relaxation of the defect in the dipole's cell, with a search for lower electronic states, in our DFT code, 5 runs (414 atoms): 84 to 93 s each on one H100.", "PBEsol single point of the host alone in the dipole's cell, on a finer mesh, in our DFT code (414 atoms): 33 s on one H200.", "PBEsol single point of the defect in the dipole's cell, on a finer mesh, in our DFT code, 2 runs (414 atoms): 31 s each on one H100.", "r²SCAN single point of the defect in the dipole's cell, with a search for lower electronic states, in our DFT code (414 atoms): 116 s on one H100.", "r²SCAN single point of the host alone in the dipole's cell, with a search for lower electronic states, in our DFT code (414 atoms): 128 s on one H100.", "RPBE single point of the defect in the dipole's cell, with a search for lower electronic states, in our DFT code (414 atoms): 64 s on one H100.", "RPBE single point of the host alone in the dipole's cell, with a search for lower electronic states, in our DFT code (414 atoms): 69 s on one H200.", "PBEsol relaxation of the host alone in the perfect supercell, with a search for lower electronic states, in our DFT code (216 atoms): 680 s on 16 vCPUs (AMD EPYC).", "PBEsol relaxation of the defect in the perfect supercell, with a search for lower electronic states, in our DFT code (216 atoms): 28 s on one H100.", "PBEsol single point of the host alone in the perfect supercell, on a finer mesh, in our DFT code (216 atoms): 20 s on one H200.", "PBEsol single point of the defect in the perfect supercell, on a finer mesh, in our DFT code (216 atoms): 20 s on one H100.", "r²SCAN single point of the defect in the perfect supercell, with a search for lower electronic states, in our DFT code (216 atoms): 40 s on one H100.", "r²SCAN single point of the host alone in the perfect supercell, with a search for lower electronic states, in our DFT code (216 atoms): 1,587 s on 16 vCPUs (AMD EPYC).", "RPBE single point of the defect in the perfect supercell, with a search for lower electronic states, in our DFT code (216 atoms): 25 s on one H100.", "RPBE single point of the host alone in the perfect supercell, with a search for lower electronic states, in our DFT code (216 atoms): 688 s on 16 vCPUs (AMD EPYC)."]}